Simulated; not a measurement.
{"material": "Fm-3m Ag(110) on C2/m ZnV₂O₆(001)", "family": "metals on semiconductors and insulators", "design": {"substrate": "ZnV2O6", "film": "Ag", "fit": 1}, "method": "One abrupt interface between two stoichiometric slabs in vacuum, at 0 K, with the film strained to the substrate. Indices are on the axes of each space group's standard setting. Each crystal was relaxed beforehand in r²SCAN+rVV10 in VASP. The learned potential PET-MAD ranked its faces and endings, and with D3 chose the arrangement, and but for magnetic metals and some other magnets set the film's thinning and inner displacements and each slab's far face, which DFT holds as they are. r²SCAN+rVV10 in our DFT code (PAW, 480 eV, dipole correction) relaxed up to 6 Å on each side of the interface, and the same atoms of each slab alone, for up to three pairs of endings. The values are those of the pair with the highest work of separation less the cost of its two cuts, which is the potential's less what the bare slabs gain in DFT. Band edges are those of the unstrained bulk crystals in HSE06, plus any spin–orbit shift from r²SCAN in VASP, lined up by the atoms' potentials in each slab's middle, and followed to the interface along any field there.", "check_against_measurements": {"summary": "The barriers were compared with published measurements on 249 pairs, whatever face was measured and with a pair's two barriers related by its measured gap, and were 0.45 eV off for electrons and 0.53 for holes (root mean square), with the largest misses on wide gaps. Their differences between two substrates under one metal beat predicting none, though for electrons only narrowly without the gaps of over 5 eV, but those between two metals on one substrate didn't: they were 0.44 eV off against 0.38, though 70% of those measured at 0.2 eV or more had the right sign. The works were compared with those of 62 pairs, mostly from liquid drops on ceramics or glass and then raised by 28% (the median by which the solid metals' calculated surface energies exceed their liquids' measured surface tensions), and were 0.76 J/m² too high on average, most of all on nitrides, SiC and diamond, and their differences were worse than predicting none (1.04 against 0.54 J/m²). The dipole is unchecked. Where two metals' barriers were calculated to differ by 0.65 eV or more, the measured difference was typically a third of that, so a ranking of metals is the calculation's, and may not hold in real contacts. The 25 electron barriers that were calculated at 0.6 eV or less, with 1.5 eV or more for holes, were 0.5 eV too low on average. About a fifth of the library was added after this comparison: most of its magnets, ordered alloys and semimetals, every crystal of over 24 atoms, and those with Pr, Nd or a noble gas. Eleven electron barriers with those metals, seven of them Cr's, were then 0.77 eV off, or 0.43 without Cr on BN, which was 2.2 eV too low. Three more were stopped unfinished.", "properties": {"electron barrier": {"bar": "missed, with an error in a change of substrate of 0.63 eV, against a bar of 0.40 and 1.31 for predicting no change", "least_change_taken_as_resolved": "0.65 eV"}, "hole barrier": {"bar": "missed, with an error in a change of substrate of 0.80 eV, against a bar of 0.40 and 1.71 for predicting no change", "least_change_taken_as_resolved": "0.8 eV"}}, "failed": {"a barrier's change between two metals on one substrate": "an error of 0.44 eV, against a bar of 0.40 and 0.38 for predicting no change", "work of separation": "an error in a change of 1.04 J/m², against a bar of 0.45 and 0.54 for predicting no change"}}, "known_limit": "Against measurements of liquid metals on crystals with a gap, this method's works of separation did worse than predicting no change. They are those of ideal, clean faces, and can be many times the measured ones, above all on diamond, SiC and nitrides. Our DFT code often warns that a k-mesh, which is shifted off Γ, lacks the crystal's symmetry. For 107 bulk crystals with that warning, the HSE06 gaps were within 0.1 eV of VASP's. Its effect on the slabs is untested.", "warnings": ["Nothing tests how far the two crystals would react in time, or whether this interface could be grown. Other faces, endings or oxygen contents can give very different values."], "substrate": {"formula": "ZnV2O6", "space_group": "C2/m", "lattice_lengths_A": [9.21, 3.495, 6.505], "face": "(001)", "cells_in_the_ending": 1, "outer_planes_before_relaxing": "O, V at 0.5 Å, O at 0.9 Å, O at 2.0 Å", "on_the_relaxed_bare_face": "each element's outermost atom lies at a depth of 0.0 Å for O, 0.6 Å for V and 2.8 Å for Zn", "hse06_gap_eV": 3.58, "r2scan_rvv10_gap_without_spin_orbit_coupling_eV": 2.41, "spin_orbit_coupling_included": true, "bare_ionisation_energy_eV": 7.69, "bare_electron_affinity_eV": 4.1}, "film": {"formula": "Ag", "space_group": "Fm-3m", "lattice_lengths_A": [4.083, 4.083, 4.083], "face": "(110)", "cells_in_the_ending": 1, "outer_planes_before_relaxing": "Ag, Ag at 1.4 Å, Ag at 2.9 Å", "note": "The lattice lengths are the unstrained crystal's, and the bare levels the strained film's.", "bare_work_function_eV": 4.23}, "fit": "4 cells of Ag(110) on 3 of ZnV₂O₆(001), with [1-1-2] along [1-10], in 48.3 Å² and 140 atoms; the film is strained by +4.9% and −2.3% in the plane and −0.6% along its normal", "values": {"electron_barrier_eV": 0.6, "hole_barrier_eV": 2.98, "work_of_separation_J_per_m2": 0.72, "shortest_distance_across_A": 2.34, "interface_dipole_eV": -0.47}, "standard_errors": {}, "definitions": {"electron_barrier_eV": "The substrate's conduction edge less the Fermi level.", "hole_barrier_eV": "The Fermi level less the substrate's valence edge.", "work_of_separation_J_per_m2": "The energy to part the interface into two relaxed slabs, with the film still strained.", "shortest_distance_across_A": "The shortest distance between an atom of the substrate and one of the film.", "interface_dipole_eV": "How far joining raises the film's levels against the substrate's, from where a common vacuum level puts them."}, "search": ["the learned potential PET-MAD, with D3's dispersion, relaxed 32 placings, and has a work of separation of 0.82 J/m² for this one", "ZnV₂O₆ ends, before relaxing and in one cell of its face, in O, V at 0.5 Å, O at 0.9 Å, O at 2.0 Å"], "other_endings": [], "bonding": "shortest distance across 2.34 Å (Ag–O, the film's atom first); contacts within 1.17 times their covalent radii and 0.7 Å of both atoms' shortest: Ag–O 8.3 per nm² at 2.34–2.42 Å, Ag–V 6.2 per nm² at 2.96–3.05 Å", "structure": {"cell_A": [[1.748, 4.605, 0.0], [-8.739, 4.605, 0.0], [0.0, 0.0, 50.4]], "symbols": "O V O O Zn O O V O O V O O Zn O O V O O V O O Zn O O V O O V O O Zn O O V O O V O O Zn O O V O O V O O Zn O O V O O V O O Zn O O V O O V O O Zn O O V O O V O O Zn O O V O O V O O Zn O O V O O V O O Zn O O V O O V O O Zn O O V O Ag Ag Ag Ag Ag Ag Ag Ag Ag Ag Ag Ag Ag Ag Ag Ag Ag Ag Ag Ag Ag Ag Ag Ag Ag Ag Ag Ag Ag Ag Ag Ag", "substrate_atoms": 108, "positions_from_the_learned_potential_A": [[-5.24, 3.44, 7.51], [-5.24, 8.27, 8.15], [-3.49, 5.23, 8.64], [-5.24, 7.35, 9.54], [-3.5, 6.27, 10.28], [-5.24, 5.07, 10.96], [-3.49, 7.21, 11.99], [-5.24, 4.25, 12.39], [-6.99, 4.49, 12.92], [-5.24, 5.9, 13.68], [-3.5, 6.15, 14.2], [-5.24, 3.2, 14.59], [-3.5, 5.33, 15.65], [-5.24, 4.15, 16.3], [-5.24, 7.58, 16.95], [-5.24, 5.11, 18.01], [-5.24, 6.76, 18.4], [-3.5, 7.01, 18.92], [-6.99, 3.82, 19.68], [-5.24, 4.08, 20.19], [-5.24, 5.72, 20.58], [-5.24, 3.25, 21.65], [-5.24, 6.68, 22.29], [-3.5, 5.5, 22.94], [-5.24, 7.64, 24.0], [-3.5, 4.68, 24.4], [-5.24, 4.94, 24.91], [-3.5, 6.35, 25.69], [-5.25, 6.58, 26.19], [-5.24, 8.22, 26.6], [-5.23, 5.75, 27.65], [-3.48, 4.67, 28.25], [-5.28, 3.43, 29.08], [-3.51, 5.56, 30.01], [-3.53, 7.14, 30.46], [-5.3, 7.37, 31.09], [-6.99, 8.05, 7.51], [0.0, 3.67, 8.15], [-6.99, 5.23, 8.64], [0.0, 2.74, 9.54], [-6.99, 6.27, 10.28], [0.0, 0.46, 10.96], [-6.99, 7.21, 11.99], [-6.99, 8.85, 12.39], [-0.0, 4.49, 12.92], [-0.0, 1.29, 13.68], [-6.99, 6.15, 14.2], [-6.99, 7.8, 14.59], [-6.99, 5.33, 15.65], [-6.99, 8.76, 16.3], [-0.0, 2.98, 16.95], [-0.0, 0.51, 18.01], [0.0, 2.15, 18.4], [-6.99, 7.01, 18.92], [-0.0, 3.82, 19.68], [-6.99, 8.68, 20.19], [0.0, 1.12, 20.58], [-6.99, 7.86, 21.65], [-0.0, 2.08, 22.29], [-6.99, 5.5, 22.94], [-0.0, 3.04, 24.0], [-6.99, 4.68, 24.4], [-0.0, 0.33, 24.91], [-6.99, 6.35, 25.7], [-0.01, 2.0, 26.17], [-0.01, 3.63, 26.59], [-0.01, 1.17, 27.63], [-7.0, 4.64, 28.24], [-6.99, 8.06, 28.98], [-7.06, 5.58, 29.96], [-7.02, 7.16, 30.37], [0.01, 2.88, 31.07], [-1.75, 3.44, 7.51], [-3.49, 3.67, 8.15], [0.0, 5.23, 8.64], [-3.49, 2.74, 9.54], [-1.75, 1.67, 10.28], [-1.75, 5.07, 10.96], [-1.75, 2.61, 11.99], [-1.75, 4.25, 12.39], [-3.5, 4.49, 12.92], [-1.75, 5.9, 13.68], [-1.75, 1.55, 14.2], [-1.75, 3.2, 14.59], [0.0, 5.33, 15.65], [-1.75, 4.15, 16.3], [-3.5, 2.98, 16.95], [-1.75, 5.11, 18.01], [-3.5, 2.15, 18.4], [-1.75, 2.41, 18.92], [-3.5, 3.82, 19.68], [-1.75, 4.08, 20.19], [-1.75, 5.72, 20.58], [-1.75, 3.25, 21.65], [-3.5, 2.08, 22.29], [-0.0, 5.5, 22.94], [-3.5, 3.04, 24.0], [0.0, 4.68, 24.4], [-1.75, 4.94, 24.91], [-1.75, 1.76, 25.69], [-3.5, 2.0, 26.18], [-3.5, 3.63, 26.61], [-1.74, 5.78, 27.65], [0.01, 4.68, 28.23], [-1.76, 3.5, 29.04], [-1.7, 1.02, 29.97], [-1.73, 2.59, 30.42], [-3.49, 2.79, 31.11], [-6.99, 3.94, 42.89], [-6.11, 6.24, 41.59], [-6.98, 3.94, 40.1], [-6.11, 6.25, 38.69], [-6.98, 3.95, 37.25], [-6.12, 6.26, 35.83], [-6.98, 3.98, 34.34], [-6.04, 6.24, 33.05], [0.01, 1.64, 42.89], [0.88, 3.94, 41.59], [0.01, 1.64, 40.1], [0.88, 3.94, 38.69], [0.01, 1.64, 37.25], [0.89, 3.93, 35.82], [-0.0, 1.61, 34.33], [0.82, 3.95, 33.01], [-1.74, 3.94, 42.89], [-2.61, 1.64, 41.59], [-1.74, 3.94, 40.1], [-2.62, 1.64, 38.69], [-1.74, 3.94, 37.28], [-2.61, 1.63, 35.86], [-1.74, 3.92, 34.43], [-2.69, 1.59, 33.1], [-3.49, 6.24, 42.89], [-4.36, 3.94, 41.59], [-3.49, 6.24, 40.1], [-4.36, 3.94, 38.69], [-3.49, 6.25, 37.27], [-4.37, 3.96, 35.84], [-3.49, 6.28, 34.41], [-4.29, 4.01, 33.04]], "relaxed_positions_A": [[-5.24, 3.44, 7.51], [-5.24, 8.27, 8.15], [-3.49, 5.23, 8.64], [-5.24, 7.35, 9.54], [-3.5, 6.27, 10.28], [-5.24, 5.07, 10.96], [-3.49, 7.21, 11.99], [-5.24, 4.25, 12.39], [-6.99, 4.49, 12.92], [-5.24, 5.9, 13.68], [-3.5, 6.15, 14.2], [-5.24, 3.2, 14.59], [-3.5, 5.33, 15.65], [-5.24, 4.15, 16.3], [-5.24, 7.58, 16.95], [-5.24, 5.11, 18.01], [-5.24, 6.76, 18.4], [-3.5, 7.01, 18.92], [-6.99, 3.82, 19.68], [-5.24, 4.08, 20.19], [-5.24, 5.72, 20.58], [-5.24, 3.25, 21.65], [-5.24, 6.68, 22.29], [-3.5, 5.5, 22.94], [-5.24, 7.64, 24.0], [-3.5, 4.68, 24.4], [-5.24, 4.94, 24.91], [-3.5, 6.33, 25.69], [-5.24, 6.57, 26.22], [-5.23, 8.21, 26.61], [-5.23, 5.75, 27.67], [-3.49, 4.58, 28.34], [-5.24, 3.46, 29.09], [-3.49, 5.54, 30.06], [-3.52, 7.13, 30.47], [-5.3, 7.34, 31.05], [-6.99, 8.05, 7.51], [0.0, 3.67, 8.15], [-6.99, 5.23, 8.64], [0.0, 2.74, 9.54], [-6.99, 6.27, 10.28], [0.0, 0.46, 10.96], [-6.99, 7.21, 11.99], [-6.99, 8.85, 12.39], [0.0, 4.49, 12.92], [0.0, 1.29, 13.68], [-6.99, 6.15, 14.2], [-6.99, 7.8, 14.59], [-6.99, 5.33, 15.65], [-6.99, 8.76, 16.3], [0.0, 2.98, 16.95], [0.0, 0.51, 18.01], [0.0, 2.15, 18.4], [-6.99, 7.01, 18.92], [0.0, 3.82, 19.68], [-6.99, 8.68, 20.19], [0.0, 1.12, 20.58], [-6.99, 7.86, 21.65], [0.0, 2.08, 22.29], [-6.99, 5.5, 22.94], [0.0, 3.04, 24.0], [-6.99, 4.68, 24.4], [0.0, 0.33, 24.91], [-6.99, 6.33, 25.7], [-0.0, 1.99, 26.2], [-0.0, 3.63, 26.59], [-0.01, 1.17, 27.64], [-6.99, 4.55, 28.31], [-6.99, 8.06, 28.96], [-7.06, 5.54, 29.98], [-7.01, 7.14, 30.36], [0.01, 2.87, 31.04], [-1.75, 3.44, 7.51], [-3.49, 3.67, 8.15], [0.0, 5.23, 8.64], [-3.49, 2.74, 9.54], [-1.75, 1.67, 10.28], [-1.75, 5.07, 10.96], [-1.75, 2.61, 11.99], [-1.75, 4.25, 12.39], [-3.5, 4.49, 12.92], [-1.75, 5.9, 13.68], [-1.75, 1.55, 14.2], [-1.75, 3.2, 14.59], [0.0, 5.33, 15.65], [-1.75, 4.15, 16.3], [-3.5, 2.98, 16.95], [-1.75, 5.11, 18.01], [-3.5, 2.15, 18.4], [-1.75, 2.41, 18.92], [-3.5, 3.82, 19.68], [-1.75, 4.08, 20.19], [-1.75, 5.72, 20.58], [-1.75, 3.25, 21.65], [-3.5, 2.08, 22.29], [0.0, 5.5, 22.94], [-3.5, 3.04, 24.0], [0.0, 4.68, 24.4], [-1.75, 4.94, 24.91], [-1.75, 1.74, 25.68], [-3.5, 1.99, 26.21], [-3.5, 3.62, 26.62], [-1.75, 5.78, 27.66], [0.0, 4.59, 28.29], [-1.75, 3.49, 29.01], [-1.69, 0.97, 29.99], [-1.71, 2.56, 30.4], [-3.45, 2.77, 31.1], [-6.99, 3.94, 42.82], [-6.11, 6.24, 41.53], [-6.99, 3.94, 40.03], [-6.12, 6.24, 38.62], [-6.98, 3.95, 37.21], [-6.12, 6.27, 35.79], [-6.97, 3.99, 34.31], [-6.03, 6.26, 33.02], [0.0, 1.63, 42.82], [0.88, 3.94, 41.53], [0.01, 1.63, 40.03], [0.88, 3.94, 38.62], [-0.0, 1.63, 37.2], [0.89, 3.92, 35.76], [-0.01, 1.6, 34.3], [0.8, 3.93, 32.97], [-1.75, 3.94, 42.82], [-2.62, 1.63, 41.53], [-1.74, 3.94, 40.03], [-2.62, 1.64, 38.62], [-1.75, 3.94, 37.23], [-2.62, 1.63, 35.82], [-1.77, 3.91, 34.39], [-2.69, 1.59, 33.07], [-3.49, 6.24, 42.82], [-4.36, 3.94, 41.53], [-3.49, 6.24, 40.03], [-4.37, 3.94, 38.62], [-3.5, 6.24, 37.22], [-4.37, 3.95, 35.78], [-3.49, 6.27, 34.36], [-4.34, 3.98, 32.99]], "largest_force_eV_per_A": 0.046}, "run_times": ["structure search with the learned potential PET-MAD and D3 (140 atoms): 233 s on 16 vCPUs (AMD EPYC).", "r²SCAN+rVV10 potentials and edges of a bulk crystal in our DFT code (9 atoms): 8 s on 16 vCPUs (AMD EPYC).", "HSE06 band edges of a bulk crystal in our DFT code (9 atoms): 9 s on 16 vCPUs (AMD EPYC).", "r²SCAN+rVV10 relaxation of a slab in our DFT code, 3 runs (32 to 140 atoms): 21 to 570 s each on 16 vCPUs (Intel Xeon).", "r²SCAN+rVV10 single point of a slab in our DFT code (140 atoms): 446 s on 60 vCPUs (Intel Xeon).", "r²SCAN+rVV10 single point of a slab in our DFT code, 2 runs (32 to 108 atoms): 59 to 223 s each on 16 vCPUs (Intel Xeon)."]}